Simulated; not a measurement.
{"material": "amorphous Si₅₃Sr₃₉Ti₈ oxide", "family": "silicate, aluminate and oxynitride glasses", "design": {"Al": 0, "Mg": 0, "Sr": 39, "La": 0, "Y": 0, "Sc": 0, "Ta": 0, "Ti": 8, "nitrogen": 0}, "nominal_atomic_percent": {"Si": 20.31, "Sr": 14.94, "Ti": 3.06, "O": 61.69}, "method": "One small cell of this glass, which a learned potential quenched from the melt. r²SCAN in the DFT code relaxed the atoms without spin, in a cell whose volume the potential had set, and HSE06 was run on the result. A gap lies between a cell's highest filled and lowest empty levels at Γ, so tail and defect states count. The formation energy is from the elements' crystals and O₂ and N₂ molecules, with no correction. The quench is many orders of magnitude faster than any real melt's, and the glass has no hydrogen or pores, so a deposited film may be denser or lighter. This composition may crystallise or unmix when it is really melted.", "check_against_measurements": "None of these values has been checked against measurements.", "atoms_in_the_cell": {"O": 50, "Si": 16, "Sr": 12, "Ti": 3}, "shows_crystalline_order": false, "formation_energy_ev_per_atom": -3.122, "r2scan_gap_ev": 3.099, "hse06_gap_ev": 4.477, "relaxation": {"converged": true, "steps": 7, "energy_change_ev": -0.2, "largest_force_left_ev_per_angstrom": 0.051}, "structure_from_the_learned_potential": {"cubic_cell_side_angstrom": 10.667, "positions_angstrom": {"O": [[5.293, 0.528, 4.168], [7.45, 3.967, 10.045], [7.123, 3.915, 6.758], [7.416, 1.569, 5.544], [9.41, 2.48, 6.932], [8.884, 4.101, 2.132], [3.745, 0.363, 2.002], [3.574, 1.513, 10.368], [10.208, 7.971, 2.99], [2.929, 6.809, 2.61], [0.756, 2.97, 8.415], [1.607, 7.521, 10.534], [10.48, 5.429, 3.701], [4.89, 5.021, 9.062], [7.922, 8.288, 7.256], [4.804, 6.74, 4.517], [5.36, 2.38, 1.506], [3.369, 9.018, 9.058], [7.974, 0.18, 2.866], [3.506, 3.372, 3.144], [8.768, 3.808, 4.76], [9.836, 4.802, 9.693], [10.188, 2.159, 10.488], [5.728, 6.951, 6.985], [0.747, 7.207, 5.307], [5.446, 7.78, 2.125], [1.032, 3.911, 6.016], [1.442, 4.033, 0.052], [5.091, 4.992, 1.536], [6.255, 8.258, 9.33], [8.718, 7.081, 4.978], [7.634, 6.032, 8.618], [3.105, 7.33, 6.43], [0.164, 2.724, 3.376], [0.871, 8.192, 7.761], [5.517, 2.443, 8.251], [0.668, 10.497, 9.454], [0.835, 1.223, 6.342], [3.749, 9.052, 3.782], [2.608, 0.701, 4.303], [8.332, 6.445, 0.514], [5.873, 0.208, 0.268], [1.757, 9.6, 5.844], [6.085, 3.737, 3.615], [4.077, 4.892, 6.238], [8.887, 10.624, 10.334], [6.71, 8.941, 4.887], [8.968, 9.797, 5.427], [0.399, 0.269, 1.39], [3.458, 0.989, 6.823]], "Si": [[10.383, 0.466, 10.64], [2.253, 0.493, 5.921], [6.81, 7.387, 8.124], [8.06, 8.451, 5.625], [4.219, 7.584, 3.184], [4.948, 3.696, 2.46], [3.908, 10.623, 3.562], [4.463, 6.435, 6.112], [0.372, 2.762, 6.816], [10.199, 6.978, 4.232], [4.649, 1.082, 0.801], [8.3, 5.371, 9.997], [9.754, 3.89, 3.457], [1.666, 8.06, 6.367], [8.158, 2.972, 5.982], [0.195, 3.527, 9.857]], "Sr": [[7.044, 5.823, 2.844], [3.224, 3.254, 8.73], [5.005, 10.624, 8.606], [7.342, 8.998, 0.786], [1.874, 2.217, 1.754], [7.815, 2.097, 1.072], [0.23, 6.223, 1.194], [4.134, 6.741, 0.128], [5.031, 2.716, 5.544], [10.529, 10.424, 3.595], [9.581, 10.449, 7.707], [2.304, 5.06, 4.409]], "Ti": [[1.682, 8.827, 9.359], [6.269, 4.043, 8.516], [7.133, 0.067, 4.394]]}}, "structure_relaxed_by_dft": {"cubic_cell_side_angstrom": 10.667, "positions_angstrom": {"O": [[5.302, 0.519, 4.151], [7.435, 4.003, 10.077], [7.076, 3.891, 6.723], [7.431, 1.567, 5.538], [9.403, 2.502, 6.931], [8.925, 4.145, 2.122], [3.728, 0.346, 2.014], [3.514, 1.4, 10.346], [10.225, 8.009, 3.0], [2.928, 6.791, 2.593], [0.746, 2.965, 8.421], [1.581, 7.58, 10.59], [10.481, 5.492, 3.704], [4.896, 4.965, 9.017], [7.899, 8.306, 7.233], [4.788, 6.731, 4.499], [5.301, 2.372, 1.406], [3.373, 8.945, 9.135], [7.985, 0.207, 2.895], [3.537, 3.365, 3.127], [8.791, 3.784, 4.732], [9.841, 4.809, 9.727], [10.153, 2.179, 10.498], [5.715, 6.925, 6.986], [0.76, 7.288, 5.312], [5.426, 7.781, 2.116], [1.032, 3.923, 6.034], [1.445, 4.011, 0.047], [5.101, 4.988, 1.524], [6.26, 8.244, 9.297], [8.745, 7.103, 4.992], [7.665, 6.037, 8.598], [3.113, 7.331, 6.453], [0.282, 2.86, 3.366], [0.871, 8.19, 7.802], [5.553, 2.405, 8.371], [0.679, 10.538, 9.496], [0.834, 1.24, 6.339], [3.73, 9.038, 3.79], [2.638, 0.707, 4.342], [8.336, 6.481, 0.49], [5.836, 0.148, 0.266], [1.813, 9.623, 5.928], [6.139, 3.647, 3.515], [4.066, 4.88, 6.188], [8.863, 10.612, 10.287], [6.751, 8.947, 4.847], [9.013, 9.799, 5.434], [0.289, 0.296, 1.422], [3.452, 1.054, 6.87]], "Si": [[10.341, 0.486, 10.641], [2.274, 0.521, 5.96], [6.815, 7.364, 8.104], [8.087, 8.472, 5.609], [4.202, 7.575, 3.168], [4.958, 3.667, 2.409], [3.906, 10.608, 3.569], [4.455, 6.423, 6.088], [0.36, 2.779, 6.827], [10.219, 7.025, 4.245], [4.613, 1.033, 0.78], [8.304, 5.385, 9.991], [9.79, 3.937, 3.453], [1.682, 8.07, 6.412], [8.156, 2.982, 5.97], [0.185, 3.522, 9.859]], "Sr": [[7.018, 5.788, 2.82], [3.235, 3.206, 8.748], [4.978, 10.581, 8.62], [7.286, 8.959, 0.767], [1.881, 2.21, 1.718], [7.769, 2.153, 1.105], [0.19, 6.242, 1.196], [4.101, 6.726, 0.128], [5.035, 2.751, 5.48], [10.578, 10.399, 3.62], [9.635, 10.381, 7.738], [2.288, 5.007, 4.354]], "Ti": [[1.685, 8.848, 9.41], [6.276, 3.998, 8.534], [7.136, 0.09, 4.393]]}}, "run_times": ["a learned potential's quench at 7 K/ps in LAMMPS, 4 melts to a run, 4 runs (399 to 400 atoms): 2,406 to 3,253 s each on 4 vCPUs (AMD EPYC, Intel Xeon).", "a learned potential's quench of 6 small cells in LAMMPS (78 atoms): 177 s on 4 vCPUs (AMD EPYC).", "r²SCAN relaxation, 6 runs (78 to 81 atoms): 38 to 141 s each on 16 vCPUs (AMD EPYC, Intel Xeon).", "r²SCAN single point, 6 runs (78 to 81 atoms): 6 to 16 s each on 16 vCPUs (AMD EPYC, Intel Xeon).", "HSE06 single point, 6 runs (78 to 81 atoms): 12 to 34 s each on 16 vCPUs (AMD EPYC, Intel Xeon)."]}